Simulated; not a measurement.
{"material": "R-3c Al₂O₃(11-23) on I4/mmm Ba₄Sb₂O(001)", "family": "junctions of semiconductors and insulators", "design": {"substrate": "Ba4Sb2O", "film": "Al2O3", "fit": 1}, "method": "One abrupt interface between two stoichiometric slabs in vacuum, at 0 K, with the film strained to the substrate. Indices are on the axes of each space group's standard setting. Each crystal was relaxed beforehand in r²SCAN+rVV10 in VASP. The learned potential PET-MAD ranked its faces and endings, and with D3 chose the arrangement, and but for magnetic metals and some other magnets set the film's thinning and inner displacements and each slab's far face, which DFT holds as they are. r²SCAN+rVV10 in our DFT code (PAW, 480 eV, dipole correction) relaxed up to 6 Å on each side of the interface, and the same atoms of each slab alone, for up to three pairs of endings. The values are those of the pair with the highest work of separation less the cost of its two cuts, which is the potential's less what the bare slabs gain in DFT. Band edges are those of the unstrained bulk crystals in HSE06, plus any spin–orbit shift from r²SCAN in VASP, lined up by the atoms' potentials in each slab's middle, and followed to the interface along any field there.", "check_against_measurements": {"summary": "The valence offsets were compared with published measurements on 103 pairs, whatever face was measured, and the conduction offsets on 40, many of them derived from measured gaps. They were 0.91 and 0.93 eV off (root mean square). Half of the valence offsets were within 0.38 eV, but 19 missed by over 1 eV, and the worst by 3.9 eV. Sorted afterwards, those with a face that is said to be made neutral by a partly filled plane, or with a warning of a field, did no better than predicting no change, and those with a gap of over 6 eV were about 1.2 eV off. The work and the dipole are unchecked. About a fifth of the library was added after this comparison: most of its magnets, ordered alloys and semimetals, every crystal of over 24 atoms, and those with Pr, Nd or a noble gas.", "properties": {"valence offset": {"bar": "missed, with a mean error in a change of 0.92 eV, against a bar of 0.35 and 1.76 for predicting no change", "least_change_taken_as_resolved": "0.95 eV"}, "conduction offset": {"bar": "missed, with a mean error in a change of 0.70 eV, against a bar of 0.35 and 1.42 for predicting no change", "least_change_taken_as_resolved": "0.95 eV"}}}, "known_limit": "Our DFT code often warns that a k-mesh, which is shifted off Γ, lacks the crystal's symmetry. For 107 bulk crystals with that warning, the HSE06 gaps were within 0.1 eV of VASP's. Its effect on the slabs is untested.", "warnings": ["Nothing tests how far the two crystals would react in time, or whether this interface could be grown. Other faces, endings or oxygen contents can give very different values."], "caution": "Some of these results are doubtful; see the notes after them.", "substrate": {"formula": "Ba4Sb2O", "space_group": "I4/mmm", "lattice_lengths_A": [5.251, 5.251, 18.231], "face": "(001)", "cells_in_the_ending": 1, "outer_planes_before_relaxing": "Ba, Sb at 0.6 Å", "on_the_relaxed_bare_face": "each element's outermost atom lies at a depth of 0.0 Å for Ba, 0.5 Å for Sb and 2.6 Å for O", "hse06_gap_eV": 0.96, "r2scan_rvv10_gap_without_spin_orbit_coupling_eV": 0.91, "spin_orbit_coupling_included": true, "bare_ionisation_energy_eV": 3.44, "bare_electron_affinity_eV": 2.49}, "film": {"formula": "Al2O3", "space_group": "R-3c", "lattice_lengths_A": [4.749, 4.749, 12.952], "face": "(11-23)", "cells_in_the_ending": 1, "outer_planes_before_relaxing": "Al, AlO₃ at 0.8 Å, AlO₃ at 1.1 Å, Al₂ at 2.0 Å (the cut goes through a plane of Al₂, and leaves it partly filled, with Al)", "on_the_relaxed_bare_face": "each element's outermost atom lies at a depth of 0.0 Å for O and 0.3 Å for Al", "note": "The lattice lengths are the unstrained crystal's, and the bare levels the strained film's.", "hse06_gap_eV": 8.2, "r2scan_rvv10_gap_without_spin_orbit_coupling_eV": 7.18, "spin_orbit_coupling_included": false, "bare_ionisation_energy_eV": 8.19, "bare_electron_affinity_eV": -0.01}, "fit": "2 cells of Al₂O₃(11-23) on 3 of Ba₄Sb₂O(001), with [01-1-1] along [010], in 82.7 Å² and 223 atoms; the film is strained by +3.9% and −1.8% in the plane and −0.5% along its normal", "values": {"valence_offset_eV": -4.38, "conduction_offset_eV": 2.86, "work_of_separation_J_per_m2": 1.32, "shortest_distance_across_A": 2.55, "interface_dipole_eV": 0.36, "alignment": "straddling (type I), with the lower conduction edge in Ba₄Sb₂O and the higher valence edge in Ba₄Sb₂O"}, "standard_errors": {}, "definitions": {"valence_offset_eV": "The film's valence edge less the substrate's.", "conduction_offset_eV": "The film's conduction edge less the substrate's.", "work_of_separation_J_per_m2": "The energy to part the interface into two relaxed slabs, with the film still strained.", "shortest_distance_across_A": "The shortest distance between an atom of the substrate and one of the film.", "interface_dipole_eV": "How far joining raises the film's levels against the substrate's, from where a common vacuum level puts them."}, "search": ["the learned potential PET-MAD, with D3's dispersion, relaxed 32 placings, and has a work of separation of 1.28 J/m² for this one", "Ba₄Sb₂O ends, before relaxing and in one cell of its face, in Ba, Sb at 0.6 Å", "Al₂O₃ ends, before relaxing and in one cell of its face, in Al, AlO₃ at 0.8 Å, AlO₃ at 1.1 Å, Al₂ at 2.0 Å (the cut goes through a plane of Al₂, and leaves it partly filled, with Al)"], "other_endings": [], "bonding": "shortest distance across 2.55 Å (O–Ba, the film's atom first); contacts within 1.17 times their covalent radii and 0.7 Å of both atoms' shortest: O–Ba 9.7 per nm² at 2.55–2.93 Å, Al–Sb 2.4 per nm² at 2.61–2.73 Å, Al–Ba 2.4 per nm² at 3.14–3.35 Å", "structure": {"cell_A": [[5.251, 0.0, 0.0], [0.0, 15.754, 0.0], [0.0, 0.0, 56.0]], "symbols": "Ba Sb Ba Ba O Sb Ba Ba Sb Ba Ba O Sb Ba Ba Sb Ba Ba O Sb Ba Ba Sb Ba Ba O Sb Ba Ba Sb Ba Ba O Sb Ba Ba Sb Ba Ba O Sb Ba Ba Sb Ba Ba O Sb Ba Ba Sb Ba Ba O Sb Ba Ba Sb Ba Ba O Sb Ba Al O Al O O Al O O O Al Al O O O Al Al O O O Al Al O O O Al Al O O O Al Al O O O Al Al O O O Al Al O O O Al Al O O O Al Al O Al O O Al O O O Al Al O O O Al Al O O O Al Al O O O Al Al O O O Al Al O Al O O Al O O O Al Al O O O Al Al O O O Al Al O O O Al Al O O O Al Al O O O Al Al O O O Al Al O O O Al Al O O O Al Al O Al O O Al O O O Al Al O O O Al Al O O O Al Al O O O Al Al O O O Al", "substrate_atoms": 63, "positions_from_the_learned_potential_A": [[5.25, 5.25, 6.91], [2.63, 2.63, 7.48], [2.62, 15.75, 9.89], [0.0, 2.63, 9.9], [0.01, 0.0, 9.55], [2.63, 2.63, 12.53], [0.0, 0.0, 13.13], [2.63, 2.63, 16.03], [5.25, 5.25, 16.63], [0.0, 2.63, 19.14], [2.63, 0.0, 19.14], [2.63, 2.63, 19.14], [0.0, 0.0, 21.65], [2.63, 2.63, 22.25], [5.25, 5.25, 25.15], [2.63, 2.63, 25.75], [2.63, 15.65, 28.1], [5.25, 2.64, 27.97], [0.02, 15.72, 27.76], [5.18, 2.89, 31.24], [2.52, 0.46, 32.09], [5.25, 10.51, 6.91], [2.63, 7.88, 7.48], [2.62, 5.25, 9.89], [0.0, 7.88, 9.9], [0.01, 5.25, 9.55], [2.63, 7.88, 12.53], [0.0, 5.25, 13.13], [2.63, 7.88, 16.03], [5.25, 10.5, 16.63], [0.0, 7.88, 19.14], [2.63, 5.25, 19.14], [2.63, 7.88, 19.14], [0.0, 5.25, 21.65], [2.63, 7.88, 22.25], [5.25, 10.5, 25.15], [2.63, 7.88, 25.75], [2.61, 5.24, 28.48], [5.24, 7.89, 28.11], [0.01, 5.27, 27.79], [2.58, 8.13, 30.69], [5.19, 6.51, 32.09], [5.25, 0.0, 6.91], [2.63, 13.13, 7.48], [2.62, 10.5, 9.89], [0.0, 13.13, 9.9], [0.01, 10.5, 9.55], [2.63, 13.13, 12.53], [0.0, 10.5, 13.13], [2.63, 13.13, 16.03], [5.25, 15.75, 16.63], [0.0, 13.13, 19.14], [2.63, 10.5, 19.14], [2.63, 13.13, 19.14], [0.0, 10.5, 21.65], [2.63, 13.13, 22.25], [5.25, 15.75, 25.15], [2.63, 13.13, 25.75], [2.63, 10.48, 28.14], [0.01, 13.09, 28.34], [0.0, 10.56, 27.83], [2.62, 12.82, 30.91], [0.04, 10.45, 31.69], [0.45, 0.93, 48.79], [4.02, 0.8, 49.09], [3.97, 12.18, 48.79], [4.84, 13.87, 49.06], [0.42, 11.53, 48.97], [3.4, 14.86, 48.7], [2.54, 13.24, 48.96], [1.7, 15.56, 48.61], [3.18, 10.53, 48.68], [1.13, 10.27, 48.0], [0.97, 13.14, 48.2], [4.29, 12.19, 47.0], [5.21, 9.47, 46.87], [3.45, 14.9, 46.84], [1.69, 15.66, 46.75], [3.63, 10.57, 46.6], [0.15, 0.95, 46.76], [1.87, 11.22, 46.61], [0.87, 14.03, 46.55], [4.33, 13.54, 45.84], [3.92, 0.54, 45.63], [2.04, 0.01, 44.94], [2.86, 13.01, 44.81], [3.67, 10.59, 44.79], [1.78, 11.42, 44.8], [1.34, 14.12, 44.56], [0.26, 12.53, 44.56], [4.7, 14.95, 44.57], [1.07, 9.78, 44.4], [4.51, 9.29, 43.77], [4.05, 12.01, 43.53], [2.24, 11.52, 42.9], [0.43, 0.89, 42.74], [1.24, 14.23, 42.72], [4.6, 15.05, 42.73], [1.53, 9.88, 42.49], [3.08, 0.41, 42.49], [4.9, 10.71, 42.5], [3.89, 13.41, 42.33], [2.08, 12.93, 41.7], [1.62, 15.64, 41.46], [5.06, 15.15, 40.83], [0.62, 12.4, 40.66], [1.43, 9.98, 40.65], [4.8, 10.81, 40.66], [4.35, 13.51, 40.42], [3.28, 11.92, 40.42], [2.47, 14.34, 40.43], [4.09, 9.17, 40.26], [4.9, 0.81, 39.63], [1.81, 11.4, 39.38], [0.01, 10.91, 38.76], [2.37, 14.44, 38.59], [3.44, 0.28, 38.59], [4.25, 13.62, 38.58], [4.56, 9.26, 38.32], [0.85, 15.54, 38.36], [2.67, 10.1, 38.36], [1.67, 12.79, 38.18], [5.09, 12.3, 37.54], [4.64, 15.02, 37.35], [2.83, 14.53, 36.65], [3.63, 11.76, 36.46], [4.43, 9.36, 36.41], [2.58, 10.19, 36.56], [2.11, 12.89, 36.3], [1.05, 11.27, 36.27], [0.23, 13.73, 36.31], [4.52, 0.67, 36.21], [2.65, 0.12, 35.41], [4.9, 10.74, 35.14], [3.13, 10.35, 34.24], [1.19, 15.5, 34.33], [1.93, 13.02, 34.5], [0.24, 13.86, 34.48], [4.92, 0.77, 34.42], [4.05, 14.98, 34.09], [0.54, 9.47, 34.13], [4.75, 12.24, 33.97], [3.01, 12.09, 33.52], [3.07, 8.81, 48.79], [1.39, 8.67, 49.09], [1.34, 4.31, 48.79], [2.21, 5.99, 49.06], [3.05, 3.66, 48.97], [0.77, 6.98, 48.7], [5.16, 5.36, 48.96], [4.32, 7.69, 48.61], [0.56, 2.65, 48.68], [3.76, 2.4, 48.0], [3.59, 5.27, 48.2], [1.66, 4.32, 47.0], [2.58, 1.59, 46.87], [0.82, 7.02, 46.84], [4.31, 7.78, 46.75], [1.01, 2.69, 46.6], [2.77, 8.83, 46.76], [4.49, 3.34, 46.61], [3.49, 6.15, 46.55], [1.7, 5.66, 45.84], [1.3, 8.42, 45.63], [4.67, 7.89, 44.94], [0.23, 5.14, 44.81], [1.04, 2.72, 44.79], [4.41, 3.54, 44.8], [3.96, 6.24, 44.56], [2.89, 4.65, 44.56], [2.08, 7.07, 44.57], [3.7, 1.9, 44.4], [1.89, 1.42, 43.77], [1.42, 4.13, 43.53], [4.87, 3.64, 42.9], [3.05, 8.77, 42.74], [3.86, 6.35, 42.72], [1.98, 7.18, 42.73], [4.16, 2.0, 42.49], [0.46, 8.28, 42.49], [2.27, 2.83, 42.5], [1.27, 5.54, 42.33], [4.71, 5.05, 41.7], [4.25, 7.76, 41.46], [2.44, 7.28, 40.83], [3.25, 4.53, 40.66], [4.06, 2.11, 40.65], [2.17, 2.93, 40.66], [1.73, 5.63, 40.42], [0.65, 4.04, 40.42], [5.09, 6.46, 40.43], [1.46, 1.29, 40.26], [2.28, 8.68, 39.63], [4.44, 3.52, 39.38], [2.63, 3.03, 38.76], [4.99, 6.57, 38.59], [0.82, 8.16, 38.59], [1.63, 5.74, 38.58], [1.94, 1.38, 38.36], [3.48, 7.68, 38.32], [0.05, 2.21, 38.39], [4.29, 4.93, 38.19], [2.48, 4.44, 37.58], [2.0, 7.17, 37.29], [0.22, 6.67, 36.62], [1.03, 3.91, 36.55], [1.86, 1.46, 36.52], [5.25, 2.32, 36.59], [4.76, 5.02, 36.29], [3.71, 3.42, 36.31], [2.89, 5.85, 36.32], [1.9, 8.59, 36.09], [0.05, 7.99, 35.28], [2.32, 2.87, 35.24], [0.49, 2.36, 34.67], [3.8, 7.54, 34.29], [4.54, 5.05, 34.42], [2.8, 5.92, 34.53], [2.32, 8.67, 34.19], [1.38, 7.06, 34.15], [3.19, 1.57, 34.29], [2.01, 4.33, 34.08], [0.33, 3.81, 33.66]], "relaxed_positions_A": [[5.25, 5.25, 6.91], [2.63, 2.63, 7.48], [2.62, 15.75, 9.89], [0.0, 2.63, 9.9], [0.01, 0.0, 9.55], [2.63, 2.63, 12.53], [0.0, 0.0, 13.13], [2.63, 2.63, 16.03], [5.25, 5.25, 16.63], [0.0, 2.63, 19.14], [2.63, 0.0, 19.14], [2.63, 2.63, 19.14], [0.0, 0.0, 21.65], [2.63, 2.63, 22.25], [5.25, 5.25, 25.15], [2.63, 2.63, 25.75], [2.64, 15.66, 28.09], [5.26, 2.64, 27.96], [0.01, 15.72, 27.75], [5.13, 2.89, 31.24], [2.49, 0.47, 32.08], [5.25, 10.51, 6.91], [2.63, 7.88, 7.48], [2.62, 5.25, 9.89], [0.0, 7.88, 9.9], [0.01, 5.25, 9.55], [2.63, 7.88, 12.53], [0.0, 5.25, 13.13], [2.63, 7.88, 16.03], [5.25, 10.5, 16.63], [0.0, 7.88, 19.14], [2.63, 5.25, 19.14], [2.63, 7.88, 19.14], [0.0, 5.25, 21.65], [2.63, 7.88, 22.25], [5.25, 10.5, 25.15], [2.63, 7.88, 25.75], [2.62, 5.21, 28.5], [5.25, 7.88, 28.09], [0.0, 5.27, 27.79], [2.58, 8.16, 30.72], [5.19, 6.52, 32.1], [5.25, 0.0, 6.91], [2.63, 13.13, 7.48], [2.62, 10.5, 9.89], [0.0, 13.13, 9.9], [0.01, 10.5, 9.55], [2.63, 13.13, 12.53], [0.0, 10.5, 13.13], [2.63, 13.13, 16.03], [5.25, 15.75, 16.63], [0.0, 13.13, 19.14], [2.63, 10.5, 19.14], [2.63, 13.13, 19.14], [0.0, 10.5, 21.65], [2.63, 13.13, 22.25], [5.25, 15.75, 25.15], [2.63, 13.13, 25.75], [2.63, 10.48, 28.12], [0.01, 13.1, 28.34], [0.0, 10.56, 27.81], [2.63, 12.79, 30.92], [0.05, 10.47, 31.7], [0.44, 0.93, 48.78], [4.02, 0.8, 49.08], [3.96, 12.18, 48.78], [4.83, 13.86, 49.05], [0.42, 11.53, 48.96], [3.39, 14.86, 48.69], [2.54, 13.24, 48.95], [1.69, 15.56, 48.6], [3.18, 10.53, 48.67], [1.13, 10.27, 47.99], [0.97, 13.14, 48.19], [4.28, 12.19, 46.99], [5.2, 9.47, 46.85], [3.45, 14.9, 46.82], [1.68, 15.66, 46.73], [3.63, 10.56, 46.59], [0.14, 0.95, 46.75], [1.86, 11.22, 46.6], [0.87, 14.03, 46.54], [4.32, 13.54, 45.83], [3.92, 0.54, 45.62], [2.04, 0.01, 44.93], [2.85, 13.01, 44.8], [3.66, 10.59, 44.78], [1.78, 11.42, 44.79], [1.33, 14.12, 44.55], [0.26, 12.53, 44.55], [4.7, 14.95, 44.56], [1.07, 9.78, 44.39], [4.51, 9.29, 43.76], [4.05, 12.0, 43.52], [2.24, 11.52, 42.89], [0.42, 0.89, 42.72], [1.23, 14.23, 42.71], [4.6, 15.05, 42.72], [1.53, 9.88, 42.48], [3.08, 0.41, 42.48], [4.89, 10.7, 42.49], [3.89, 13.41, 42.32], [2.08, 12.93, 41.69], [1.62, 15.64, 41.44], [5.06, 15.15, 40.82], [0.62, 12.4, 40.65], [1.43, 9.98, 40.64], [4.79, 10.81, 40.65], [4.35, 13.51, 40.41], [3.27, 11.92, 40.41], [2.46, 14.34, 40.42], [4.08, 9.17, 40.25], [4.9, 0.81, 39.62], [1.81, 11.4, 39.37], [0.0, 10.91, 38.75], [2.36, 14.44, 38.58], [3.44, 0.28, 38.58], [4.25, 13.62, 38.57], [4.55, 9.26, 38.3], [0.85, 15.54, 38.35], [2.67, 10.1, 38.35], [1.66, 12.79, 38.17], [5.08, 12.3, 37.52], [4.64, 15.02, 37.33], [2.83, 14.53, 36.65], [3.63, 11.77, 36.46], [4.43, 9.36, 36.41], [2.58, 10.2, 36.53], [2.1, 12.89, 36.29], [1.05, 11.28, 36.27], [0.23, 13.73, 36.3], [4.52, 0.67, 36.2], [2.65, 0.11, 35.39], [4.9, 10.74, 35.14], [3.11, 10.35, 34.28], [1.18, 15.5, 34.33], [1.93, 13.02, 34.5], [0.24, 13.85, 34.47], [4.92, 0.77, 34.41], [4.04, 14.97, 34.09], [0.54, 9.47, 34.12], [4.75, 12.23, 33.97], [3.01, 12.09, 33.53], [3.07, 8.8, 48.78], [1.39, 8.67, 49.08], [1.34, 4.31, 48.78], [2.21, 5.99, 49.05], [3.04, 3.66, 48.96], [0.77, 6.98, 48.69], [5.16, 5.36, 48.95], [4.32, 7.69, 48.6], [0.55, 2.65, 48.67], [3.75, 2.4, 47.99], [3.59, 5.27, 48.19], [1.66, 4.32, 46.99], [2.58, 1.59, 46.85], [0.82, 7.02, 46.82], [4.31, 7.78, 46.73], [1.0, 2.69, 46.59], [2.77, 8.83, 46.75], [4.49, 3.34, 46.6], [3.49, 6.15, 46.54], [1.7, 5.66, 45.83], [1.29, 8.42, 45.62], [4.67, 7.89, 44.93], [0.23, 5.14, 44.8], [1.04, 2.72, 44.78], [4.4, 3.54, 44.79], [3.96, 6.24, 44.55], [2.88, 4.65, 44.55], [2.07, 7.07, 44.56], [3.69, 1.9, 44.39], [1.88, 1.42, 43.76], [1.42, 4.13, 43.52], [4.86, 3.64, 42.89], [3.05, 8.77, 42.72], [3.86, 6.35, 42.71], [1.97, 7.18, 42.72], [4.15, 2.0, 42.48], [0.45, 8.28, 42.48], [2.27, 2.83, 42.49], [1.26, 5.53, 42.32], [4.7, 5.05, 41.69], [4.24, 7.76, 41.44], [2.43, 7.28, 40.82], [3.24, 4.53, 40.65], [4.05, 2.11, 40.64], [2.17, 2.93, 40.65], [1.72, 5.63, 40.41], [0.65, 4.04, 40.41], [5.09, 6.46, 40.42], [1.46, 1.29, 40.25], [2.27, 8.68, 39.62], [4.44, 3.52, 39.37], [2.63, 3.03, 38.75], [4.99, 6.57, 38.58], [0.81, 8.16, 38.58], [1.62, 5.74, 38.57], [1.94, 1.38, 38.34], [3.47, 7.68, 38.32], [0.05, 2.21, 38.38], [4.29, 4.93, 38.18], [2.48, 4.44, 37.56], [2.0, 7.17, 37.28], [0.22, 6.67, 36.62], [1.02, 3.92, 36.54], [1.85, 1.47, 36.51], [5.25, 2.32, 36.57], [4.76, 5.01, 36.28], [3.7, 3.42, 36.3], [2.88, 5.85, 36.32], [1.9, 8.59, 36.08], [0.04, 7.99, 35.28], [2.32, 2.87, 35.22], [0.48, 2.36, 34.66], [3.79, 7.54, 34.3], [4.54, 5.04, 34.41], [2.79, 5.92, 34.52], [2.31, 8.67, 34.2], [1.37, 7.06, 34.15], [3.18, 1.57, 34.28], [2.0, 4.33, 34.06], [0.32, 3.81, 33.64]], "largest_force_eV_per_A": 0.057}, "notes_on_the_results": {"warnings": ["Alone, the slab of Al₂O₃ carries a field, by which its bare levels were moved 0.14 eV.", "Al₂O₃'s bare levels, and so the dipole, are those of its partly filled plane, and may be far from a real surface's. So may the line-up, where the crystals hardly bond.", "The joined cell has rearranged, moving an atom of Ba in Ba₄Sb₂O by 2.6 Å, and another search could end elsewhere.", "The crystals have begun to react or mix, and the values include that. These atoms have lost at least half of their shortest bonds to their own crystal, and are bonded to the other: 2 Ba of Ba₄Sb₂O (from O to O)."]}, "run_times": ["structure search with the learned potential PET-MAD and D3 (223 atoms): 666 s on 16 vCPUs (Intel Xeon).", "r²SCAN+rVV10 potentials and edges of a bulk crystal in our DFT code, 2 runs (7 to 10 atoms): 7 to 8 s each on 16 vCPUs (AMD EPYC).", "HSE06 band edges of a bulk crystal in our DFT code, 2 runs (7 to 10 atoms): 7 to 20 s each on 16 vCPUs (AMD EPYC, Intel Xeon).", "r²SCAN+rVV10 relaxation of a slab in our DFT code, 3 runs (63 to 223 atoms): 99 to 925 s each on 16 vCPUs (AMD EPYC).", "r²SCAN+rVV10 single point of a slab in our DFT code, 3 runs (63 to 223 atoms): 77 to 247 s each on 16 vCPUs (AMD EPYC, Intel Xeon)."]}